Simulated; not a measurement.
{"series": "Ni clusters on bare TaC(100)", "what_changes": "the number of atoms", "about": "These values are gathered from the members' own records, and the series may have further members that aren't given here. A pair of members is compared in the methods that have both. The methods disagree on it if two put it in opposite orders, each by more than any stated margin, and it's otherwise too close to tell if one is within that margin. Signs are counted likewise. A percentage is null where the mean size is within the margin. Agreement between methods doesn't show that they're right.", "quantities": [{"quantity": "binding of the last atom, against a lone adatom, in eV", "methods_and_checks": ["Slab DFT in our DFT code, on the lowest flat and heaped clusters that a search with learned potentials and DFT found. Each semilocal method relaxed those, and any hybrid's or VASP's values are single points. A positive binding is a gain. One that breaks or much stretches a bond of the slab counts as reacted, and is used only where no other was found, or where most clusters react. A cluster is heaped if an atom sits on top of others, or stands over 1.2 Å above one and clearly further from the slab, so an upright one counts. Any other is called flat, and can be tilted, puckered or even three-dimensional. Either may be a saddle. This method missed our own marks against measurements. In r²SCAN+rVV10, dimers' binding on metals had a median error of 47% (0.09 eV; always guessing the measured median gives 34%), too strong in 6 of 14, with the right sign in 10 of 11 changes over 0.1 eV. Lone atoms' binding, nearly all on metals, had a median error of 26% (0.53 eV; always guessing the measured median gives 15%), too strong in 21 of 26, with the right sign in 48 of 62 changes over 0.1 eV. Whether the flat cluster of six is the lower gave the observed wetting in 50 of 59 pairs, and wrongly said 'wets' in 9 and 'does not wet' in 0, while guessing that metals alone are wetted gets 50. No nitride, silica or passivated face was among these. The search can miss a form's lowest cluster, and the slab, its mesh or a sheet's cell can be too small. A search of twice the effort from another seed, on 25 random pairs whose surface mostly stays intact, ended over 0.1 eV lower for 8 of 129 structures and as much higher for 1 (by at most 1.2 eV, or 11% of that one's binding against free atoms). It found 6 forms that the first hadn't, and missed 3. With a denser mesh (and a metal one layer thicker) or a wider sheet, the binding per atom of 12 clusters of four against free atoms moved by at most 0.09 eV (2%). Heaped less flat moved by at most 0.11 eV (10% of its mean size), but for one case whose new search missed the lowest heap, by 2.0 eV."], "members": [{"member": "2 atoms", "r²SCAN+rVV10": 1.1, "RPBE": 0.92}, {"member": "3 atoms", "r²SCAN+rVV10": 0.94, "RPBE": 0.77}, {"member": "4 atoms", "r²SCAN+rVV10": 1.19, "RPBE": 1.0}, {"member": "5 atoms", "r²SCAN+rVV10": 0.68, "RPBE": 0.62}, {"member": "6 atoms", "r²SCAN+rVV10": 0.9, "RPBE": 0.78}], "agreement": {"margin": 0.05, "RPBE against r²SCAN+rVV10": {"on_each_member's_sign": {"agree": 5, "disagree": 0}, "on_each_pair's_order": {"agree": 9, "disagree": 0, "too_close_to_tell": 1}, "mean_difference": -0.144, "mean_absolute_difference_as_percent_of_the_mean_size": 15.0, "mean_absolute_difference_in_changes_between_members_as_percent_of_their_mean_size": 26.2}}}, {"quantity": "energy per atom over the bulk metal, in eV", "methods_and_checks": ["Slab DFT in our DFT code, on the lowest flat and heaped clusters that a search with learned potentials and DFT found. Each semilocal method relaxed those, and any hybrid's or VASP's values are single points. A positive binding is a gain. One that breaks or much stretches a bond of the slab counts as reacted, and is used only where no other was found, or where most clusters react. A cluster is heaped if an atom sits on top of others, or stands over 1.2 Å above one and clearly further from the slab, so an upright one counts. Any other is called flat, and can be tilted, puckered or even three-dimensional. Either may be a saddle. This method missed our own marks against measurements. In r²SCAN+rVV10, dimers' binding on metals had a median error of 47% (0.09 eV; always guessing the measured median gives 34%), too strong in 6 of 14, with the right sign in 10 of 11 changes over 0.1 eV. Lone atoms' binding, nearly all on metals, had a median error of 26% (0.53 eV; always guessing the measured median gives 15%), too strong in 21 of 26, with the right sign in 48 of 62 changes over 0.1 eV. Whether the flat cluster of six is the lower gave the observed wetting in 50 of 59 pairs, and wrongly said 'wets' in 9 and 'does not wet' in 0, while guessing that metals alone are wetted gets 50. No nitride, silica or passivated face was among these. The search can miss a form's lowest cluster, and the slab, its mesh or a sheet's cell can be too small. A search of twice the effort from another seed, on 25 random pairs whose surface mostly stays intact, ended over 0.1 eV lower for 8 of 129 structures and as much higher for 1 (by at most 1.2 eV, or 11% of that one's binding against free atoms). It found 6 forms that the first hadn't, and missed 3. With a denser mesh (and a metal one layer thicker) or a wider sheet, the binding per atom of 12 clusters of four against free atoms moved by at most 0.09 eV (2%). Heaped less flat moved by at most 0.11 eV (10% of its mean size), but for one case whose new search missed the lowest heap, by 2.0 eV."], "members": [{"member": "2 atoms", "r²SCAN+rVV10": 0.9, "RPBE": 0.68}, {"member": "3 atoms", "r²SCAN+rVV10": 0.77, "RPBE": 0.58}, {"member": "4 atoms", "r²SCAN+rVV10": 0.65, "RPBE": 0.47}, {"member": "5 atoms", "r²SCAN+rVV10": 0.67, "RPBE": 0.48}, {"member": "6 atoms", "r²SCAN+rVV10": 0.65, "RPBE": 0.46}], "agreement": {"margin": 0.04, "RPBE against r²SCAN+rVV10": {"on_each_member's_sign": {"agree": 5, "disagree": 0}, "on_each_pair's_order": {"agree": 7, "disagree": 0, "too_close_to_tell": 3}, "mean_difference": -0.194, "mean_absolute_difference_as_percent_of_the_mean_size": 26.6, "mean_absolute_difference_in_changes_between_members_as_percent_of_their_mean_size": 12.9}}}, {"quantity": "heaped less flat, for the whole cluster (positive if flat is lower), in eV", "methods_and_checks": ["Slab DFT in our DFT code, on the lowest flat and heaped clusters that a search with learned potentials and DFT found. Each semilocal method relaxed those, and any hybrid's or VASP's values are single points. A positive binding is a gain. One that breaks or much stretches a bond of the slab counts as reacted, and is used only where no other was found, or where most clusters react. A cluster is heaped if an atom sits on top of others, or stands over 1.2 Å above one and clearly further from the slab, so an upright one counts. Any other is called flat, and can be tilted, puckered or even three-dimensional. Either may be a saddle. This method missed our own marks against measurements. In r²SCAN+rVV10, dimers' binding on metals had a median error of 47% (0.09 eV; always guessing the measured median gives 34%), too strong in 6 of 14, with the right sign in 10 of 11 changes over 0.1 eV. Lone atoms' binding, nearly all on metals, had a median error of 26% (0.53 eV; always guessing the measured median gives 15%), too strong in 21 of 26, with the right sign in 48 of 62 changes over 0.1 eV. Whether the flat cluster of six is the lower gave the observed wetting in 50 of 59 pairs, and wrongly said 'wets' in 9 and 'does not wet' in 0, while guessing that metals alone are wetted gets 50. No nitride, silica or passivated face was among these. The search can miss a form's lowest cluster, and the slab, its mesh or a sheet's cell can be too small. A search of twice the effort from another seed, on 25 random pairs whose surface mostly stays intact, ended over 0.1 eV lower for 8 of 129 structures and as much higher for 1 (by at most 1.2 eV, or 11% of that one's binding against free atoms). It found 6 forms that the first hadn't, and missed 3. With a denser mesh (and a metal one layer thicker) or a wider sheet, the binding per atom of 12 clusters of four against free atoms moved by at most 0.09 eV (2%). Heaped less flat moved by at most 0.11 eV (10% of its mean size), but for one case whose new search missed the lowest heap, by 2.0 eV."], "members": [{"member": "5 atoms", "r²SCAN+rVV10": 0.11, "RPBE": -0.02}, {"member": "6 atoms", "r²SCAN+rVV10": 0.29, "RPBE": 0.19}], "agreement": {"margin": 0.05, "RPBE against r²SCAN+rVV10": {"on_each_member's_sign": {"agree": 1, "disagree": 0, "too_close_to_tell": 1}, "on_each_pair's_order": {"agree": 1, "disagree": 0}, "mean_difference": -0.115, "mean_absolute_difference_as_percent_of_the_mean_size": 57.5, "mean_absolute_difference_in_changes_between_members_as_percent_of_their_mean_size": 16.7}}}]}